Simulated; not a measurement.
{"series": "The ideal strength of Cr3Si-type crystals in shear on (0 0 1) along [0 1 0]", "what_changes": "the crystal", "about": "These values are gathered from the members' own records, and the series may have further members that aren't given here. A pair of members is compared in the methods that have both. The methods disagree on it if two put it in opposite orders, each by more than any stated margin, and it's otherwise too close to tell if one is within that margin. Signs are counted likewise. A percentage is null where the mean size is within the margin. Agreement between methods doesn't show that they're right.", "quantities": [{"quantity": "the peak stress, in GPa", "methods_and_checks": ["The ideal strength is the first peak of the true stress against the engineering strain, along a path that keeps the cell's periodicity and the symmetry that the load leaves. It is an upper bound for a crystal with no defects, and real ones usually fail far below it. Each functional followed its own path in VASP 6.6.1 (a patched build). On the cases calculated so far, the main method missed its check against published measurements, most of them taken from abstracts or at second hand: a crystal's lowest limit in shear differed from the stress at an indenter's first pop-in by 38% (1.9 GPa) at the median of 22 crystals, and was the higher in 12, and the order was right in 83% of the pairs whose measurements differ by over 30%."], "members": [{"member": "Cr3Si-type Mo3Al", "r2SCAN": 24.1, "PBEsol": 23.8, "RPBE": 21.4}, {"member": "Cr3Si-type Mo3Si", "note": "In r²SCAN the path becomes unstable at about 28.5% strain and 23.1 GPa, which is 96% of its highest stress, by a soft phonon at Γ. Beyond that the crystal would leave this path. It may fail there, or turn into a less symmetric form that carries more, which wasn't followed.", "r2SCAN": 24.1, "PBEsol": 24.3, "RPBE": 21.5}], "agreement": {"margin": 0.2, "all methods": {"on_each_member's_sign": {"agree": 2, "disagree": 0}, "on_each_pair's_order": {"agree": 0, "disagree": 0, "too_close_to_tell": 1}}, "PBEsol against r2SCAN": {"on_each_member's_sign": {"agree": 2, "disagree": 0}, "on_each_pair's_order": {"agree": 0, "disagree": 0, "too_close_to_tell": 1}, "mean_difference": -0.05, "mean_absolute_difference_as_percent_of_the_mean_size": 1.0, "mean_absolute_difference_in_changes_between_members_as_percent_of_their_mean_size": null}, "RPBE against r2SCAN": {"on_each_member's_sign": {"agree": 2, "disagree": 0}, "on_each_pair's_order": {"agree": 0, "disagree": 0, "too_close_to_tell": 1}, "mean_difference": -2.65, "mean_absolute_difference_as_percent_of_the_mean_size": 11.0, "mean_absolute_difference_in_changes_between_members_as_percent_of_their_mean_size": null}}}, {"quantity": "the strain at the peak, in per cent", "methods_and_checks": ["The ideal strength is the first peak of the true stress against the engineering strain, along a path that keeps the cell's periodicity and the symmetry that the load leaves. It is an upper bound for a crystal with no defects, and real ones usually fail far below it. Each functional followed its own path in VASP 6.6.1 (a patched build). On the cases calculated so far, the main method missed its check against published measurements, most of them taken from abstracts or at second hand: a crystal's lowest limit in shear differed from the stress at an indenter's first pop-in by 38% (1.9 GPa) at the median of 22 crystals, and was the higher in 12, and the order was right in 83% of the pairs whose measurements differ by over 30%."], "members": [{"member": "Cr3Si-type Mo3Al", "r2SCAN": 31.5, "PBEsol": 31.5, "RPBE": 31.5}, {"member": "Cr3Si-type Mo3Si", "note": "In r²SCAN the path becomes unstable at about 28.5% strain and 23.1 GPa, which is 96% of its highest stress, by a soft phonon at Γ. Beyond that the crystal would leave this path. It may fail there, or turn into a less symmetric form that carries more, which wasn't followed.", "r2SCAN": 35.0, "PBEsol": 35.0, "RPBE": 35.0}], "agreement": {"margin": 2.0, "all methods": {"on_each_member's_sign": {"agree": 2, "disagree": 0}, "on_each_pair's_order": {"agree": 1, "disagree": 0}}, "PBEsol against r2SCAN": {"on_each_member's_sign": {"agree": 2, "disagree": 0}, "on_each_pair's_order": {"agree": 1, "disagree": 0}, "mean_difference": 0.0, "mean_absolute_difference_as_percent_of_the_mean_size": 0.0, "mean_absolute_difference_in_changes_between_members_as_percent_of_their_mean_size": 0.0}, "RPBE against r2SCAN": {"on_each_member's_sign": {"agree": 2, "disagree": 0}, "on_each_pair's_order": {"agree": 1, "disagree": 0}, "mean_difference": 0.0, "mean_absolute_difference_as_percent_of_the_mean_size": 0.0, "mean_absolute_difference_in_changes_between_members_as_percent_of_their_mean_size": 0.0}}}]}